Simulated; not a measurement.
{"series": "Diffusion of Mn along the Σ11 (332)[1-10] symmetric tilt boundary of metals", "what_changes": "the host", "about": "These values are gathered from the members' own records, and the series may have further members that aren't given here. A pair of members is compared in the methods that have both. The methods disagree on it if two put it in opposite orders, each by more than any stated margin, and it's otherwise too close to tell if one is within that margin. Signs are counted likewise. A percentage is null where the mean size is within the margin. Agreement between methods doesn't show that they're right.", "quantities": [{"quantity": "activation energy in the easiest direction, in eV", "methods_and_checks": ["r²SCAN forms and saddles in the DFT code, from a learned potential's search, with the other methods as single points on those structures, scaled to their own lattices. They're at 0 K, with one defect in a small periodic cell. Each activation energy counts from the lowest state in its own cell, so a boundary that binds the mover can have a higher one than the crystal and still carry more. H, B, C, N and O were made to travel only as interstitials. This sort missed its lab check, of activation energies in metals. Differences between guests in one metal were off by 0.41 eV, or 148% of their measured size. Differences between metals' self-diffusion were off by 0.50 eV, or 54% of their measured size. Most guests' measurements are of the triple product, which includes segregation, and were compared with the route's top over the guest in the perfect crystal. The median of three of our higher-energy boundaries stood for a polycrystal. Each was taken in its easiest direction, though a real polycrystal needs the harder ones too."], "members": [{"member": "Cu (fcc)", "r²SCAN": 1.19, "PBEsol": 1.35, "RPBE": 1.07}, {"member": "Mo (bcc)", "r²SCAN": 2.67, "PBEsol": 2.41, "RPBE": 2.28}], "agreement": {"margin": 0.05, "PBEsol against r²SCAN": {"on_each_member's_sign": {"agree": 2, "disagree": 0}, "on_each_pair's_order": {"agree": 1, "disagree": 0}, "mean_difference": -0.05, "mean_absolute_difference_as_percent_of_the_mean_size": 10.9, "mean_absolute_difference_in_changes_between_members_as_percent_of_their_mean_size": 28.4}, "RPBE against r²SCAN": {"on_each_member's_sign": {"agree": 2, "disagree": 0}, "on_each_pair's_order": {"agree": 1, "disagree": 0}, "mean_difference": -0.255, "mean_absolute_difference_as_percent_of_the_mean_size": 13.2, "mean_absolute_difference_in_changes_between_members_as_percent_of_their_mean_size": 18.2}}}, {"quantity": "segregation energy of the lowest state, in eV (negative where it's bound)", "methods_and_checks": ["r²SCAN forms and saddles in the DFT code, from a learned potential's search, with the other methods as single points on those structures, scaled to their own lattices. They're at 0 K, with one defect in a small periodic cell. Each activation energy counts from the lowest state in its own cell, so a boundary that binds the mover can have a higher one than the crystal and still carry more. H, B, C, N and O were made to travel only as interstitials. This sort missed its lab check, of activation energies in metals. Differences between guests in one metal were off by 0.41 eV, or 148% of their measured size. Differences between metals' self-diffusion were off by 0.50 eV, or 54% of their measured size. Most guests' measurements are of the triple product, which includes segregation, and were compared with the route's top over the guest in the perfect crystal. The median of three of our higher-energy boundaries stood for a polycrystal. Each was taken in its easiest direction, though a real polycrystal needs the harder ones too."], "members": [{"member": "Cu (fcc)", "r²SCAN": -0.25, "PBEsol": -0.15, "RPBE": -0.15}, {"member": "Mo (bcc)", "r²SCAN": -0.5, "PBEsol": -0.88, "RPBE": -0.64}], "agreement": {"margin": 0.05, "PBEsol against r²SCAN": {"on_each_member's_sign": {"agree": 2, "disagree": 0}, "on_each_pair's_order": {"agree": 1, "disagree": 0}, "mean_difference": -0.14, "mean_absolute_difference_as_percent_of_the_mean_size": 64.0, "mean_absolute_difference_in_changes_between_members_as_percent_of_their_mean_size": 192.0}, "RPBE against r²SCAN": {"on_each_member's_sign": {"agree": 2, "disagree": 0}, "on_each_pair's_order": {"agree": 1, "disagree": 0}, "mean_difference": -0.02, "mean_absolute_difference_as_percent_of_the_mean_size": 32.0, "mean_absolute_difference_in_changes_between_members_as_percent_of_their_mean_size": 96.0}}}, {"quantity": "activation energy in the easiest direction less the perfect crystal's, in eV", "methods_and_checks": ["r²SCAN forms and saddles in the DFT code, from a learned potential's search, with the other methods as single points on those structures, scaled to their own lattices. They're at 0 K, with one defect in a small periodic cell. Each activation energy counts from the lowest state in its own cell, so a boundary that binds the mover can have a higher one than the crystal and still carry more. H, B, C, N and O were made to travel only as interstitials. This sort missed its lab check, of activation energies in metals. Differences between guests in one metal were off by 0.41 eV, or 148% of their measured size. Differences between metals' self-diffusion were off by 0.50 eV, or 54% of their measured size. Most guests' measurements are of the triple product, which includes segregation, and were compared with the route's top over the guest in the perfect crystal. The median of three of our higher-energy boundaries stood for a polycrystal. Each was taken in its easiest direction, though a real polycrystal needs the harder ones too."], "members": [{"member": "Cu (fcc)", "r²SCAN": -0.7, "PBEsol": -0.68, "RPBE": -0.58}, {"member": "Mo (bcc)", "r²SCAN": -1.69, "PBEsol": -1.61, "RPBE": -1.54}], "agreement": {"margin": 0.05, "PBEsol against r²SCAN": {"on_each_member's_sign": {"agree": 2, "disagree": 0}, "on_each_pair's_order": {"agree": 1, "disagree": 0}, "mean_difference": 0.05, "mean_absolute_difference_as_percent_of_the_mean_size": 4.2, "mean_absolute_difference_in_changes_between_members_as_percent_of_their_mean_size": 6.1}, "RPBE against r²SCAN": {"on_each_member's_sign": {"agree": 2, "disagree": 0}, "on_each_pair's_order": {"agree": 1, "disagree": 0}, "mean_difference": 0.135, "mean_absolute_difference_as_percent_of_the_mean_size": 11.3, "mean_absolute_difference_in_changes_between_members_as_percent_of_their_mean_size": 3.0}}}, {"quantity": "activation energy of that mover's dilute flux in the easiest direction less the perfect crystal's, in eV (with the segregation energy counted)", "methods_and_checks": ["r²SCAN forms and saddles in the DFT code, from a learned potential's search, with the other methods as single points on those structures, scaled to their own lattices. They're at 0 K, with one defect in a small periodic cell. Each activation energy counts from the lowest state in its own cell, so a boundary that binds the mover can have a higher one than the crystal and still carry more. H, B, C, N and O were made to travel only as interstitials. This sort missed its lab check, of activation energies in metals. Differences between guests in one metal were off by 0.41 eV, or 148% of their measured size. Differences between metals' self-diffusion were off by 0.50 eV, or 54% of their measured size. Most guests' measurements are of the triple product, which includes segregation, and were compared with the route's top over the guest in the perfect crystal. The median of three of our higher-energy boundaries stood for a polycrystal. Each was taken in its easiest direction, though a real polycrystal needs the harder ones too."], "members": [{"member": "Cu (fcc)", "r²SCAN": -0.94, "PBEsol": -0.83, "RPBE": -0.73}, {"member": "Mo (bcc)", "r²SCAN": -2.19, "PBEsol": -2.49, "RPBE": -2.18}], "agreement": {"margin": 0.05, "PBEsol against r²SCAN": {"on_each_member's_sign": {"agree": 2, "disagree": 0}, "on_each_pair's_order": {"agree": 1, "disagree": 0}, "mean_difference": -0.095, "mean_absolute_difference_as_percent_of_the_mean_size": 13.1, "mean_absolute_difference_in_changes_between_members_as_percent_of_their_mean_size": 32.8}, "RPBE against r²SCAN": {"on_each_member's_sign": {"agree": 2, "disagree": 0}, "on_each_pair's_order": {"agree": 1, "disagree": 0}, "mean_difference": 0.11, "mean_absolute_difference_as_percent_of_the_mean_size": 7.0, "mean_absolute_difference_in_changes_between_members_as_percent_of_their_mean_size": 16.0}}}]}